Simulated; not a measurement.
{"formula": "BiMgO(PO4)", "space_group": "P2_1/c", "property": "phonon spectrum", "method": {"name": "harmonic phonons by finite displacements in r²SCAN", "program": "The DFT code for the forces and phonopy 4.13 for the interpolation, with our own scripts for the force constants and sums", "known_error": "In our tests of r²SCAN on insulators without moments, the highest optical frequency at Γ, without any longitudinal shift, was typically 1.3% from the measured one (91 crystals) and the entropy at 298 K 1.2% (62), with nine in ten within about 6 and 4%, but one soft polar mode was 30% too low."}, "notes": ["The force constants are from frozen waves at 8 distinct wavevectors, on a superlattice that is at least 10 Å across.", "The LO–TO splitting is from Born charges and ε∞ found by perturbation theory with r²SCAN.", "The optical frequencies at Γ are without the shift of the longitudinal modes.", "The sums over the modes are given whether or not the crystal survives to each temperature, and leave out anharmonicity and thermal expansion.", "An instability between the calculated wavevectors could be missed, as could a weak one to a uniform strain.", "The Debye temperature is that of a Debye spectrum with the same mean frequency, and can lie far from the usual one, which rests on the sound waves.", "The dispersion's lines are in the reciprocal axes of the conventional cell, and run from Γ up to the wave that doubles the primitive cell. A point with * is interpolated, which is least sure for the lowest branches, and can make a real mode imaginary. At ζ = 0 the longitudinal modes have their shift for that direction. Only the lowest and the highest modes are listed, and … stands for the rest.", "Wavevectors q are in the reciprocal axes of the conventional cell.", "The vibrations are calculated without spin–orbit coupling, which can shift them with such heavy atoms.", "The remaining notes are on the crystal's structure and ground state.", "With spin–orbit coupling a gap in r²SCAN is usually too narrow, so it needn't be nearer the real one than the gap without."], "values": {"has_imaginary_modes": false, "highest_frequency_cm-1": 1130, "optical_frequencies_at_gamma_cm-1": [50, 67, 75, 77, 87, 88, 103, 104, 114, 132, 136, 137, 137, 140, 140, 141, 154, 156, 160, 164, 181, 182, 199, 199, 203, 220, 221, 224, 225, 238, 239, 256, 274, 286, 289, 292, 294, 299, 305, 311, 326, 340, 351, 352, 353, 354, 366, 373, 377, 395, 406, 413, 426, 436, 442, 444, 459, 461, 471, 472, 475, 520, 527, 539, 542, 552, 558, 570, 571, 572, 578, 587, 591, 605, 607, 616, 616, 965, 970, 970, 974, 1002, 1011, 1011, 1020, 1022, 1033, 1034, 1043, 1044, 1058, 1070, 1123], "highest_longitudinal_frequency_at_gamma_cm-1": 1130, "frequencies_at_zone_boundary_cm-1": {"q = (0, 1/2, 0)": [35, 35, 46, 46, 77, 77, 82, 82, 87, 87, 106, 106, 135, 135, 135, 135, 143, 143, 148, 148, 164, 164, 180, 180, 197, 197, 203, 203, 210, 210, 226, 226, 237, 237, 269, 269, 291, 291, 295, 295, 308, 308, 324, 324, 349, 349, 351, 351, 367, 367, 381, 381, 400, 400, 422, 422, 438, 438, 456, 456, 472, 472, 474, 474, 530, 530, 542, 542, 556, 556, 571, 571, 574, 574, 605, 605, 606, 606, 619, 619, 968, 968, 973, 973, 1006, 1006, 1020, 1020, 1024, 1024, 1044, 1044, 1059, 1059, 1127, 1127], "q = (0, 1/2, 1/2)": [57, 57, 67, 67, 73, 73, 81, 81, 96, 96, 124, 124, 127, 127, 139, 139, 148, 148, 154, 154, 166, 166, 168, 168, 187, 187, 201, 201, 212, 212, 227, 227, 241, 241, 250, 250, 280, 280, 294, 294, 302, 302, 318, 318, 344, 344, 346, 346, 378, 378, 385, 385, 414, 414, 416, 416, 437, 437, 443, 443, 462, 462, 478, 478, 536, 536, 548, 548, 564, 564, 568, 568, 587, 587, 593, 593, 606, 606, 620, 620, 970, 970, 971, 971, 1006, 1006, 1016, 1016, 1029, 1029, 1031, 1031, 1061, 1061, 1126, 1126], "q = (0, 0, 1/2)": [62, 62, 69, 69, 70, 70, 80, 80, 96, 96, 120, 120, 136, 136, 147, 147, 148, 148, 156, 156, 166, 166, 171, 171, 181, 181, 190, 190, 205, 205, 225, 225, 238, 238, 244, 244, 288, 288, 299, 299, 303, 303, 322, 322, 343, 343, 347, 347, 375, 375, 387, 387, 412, 412, 417, 417, 433, 433, 454, 454, 462, 462, 477, 477, 537, 537, 544, 544, 564, 564, 570, 570, 585, 585, 593, 593, 605, 605, 619, 619, 969, 969, 971, 971, 1004, 1004, 1019, 1019, 1025, 1025, 1036, 1036, 1060, 1060, 1124, 1124], "q = (1/2, 0, 0)": [63, 68, 70, 71, 75, 77, 85, 91, 95, 106, 118, 123, 129, 133, 145, 145, 151, 155, 159, 162, 164, 178, 179, 184, 190, 200, 204, 206, 207, 209, 209, 222, 228, 230, 259, 261, 271, 282, 302, 304, 309, 313, 317, 320, 341, 350, 360, 367, 370, 371, 388, 391, 394, 398, 399, 410, 434, 438, 453, 457, 489, 491, 510, 535, 540, 541, 542, 548, 550, 551, 552, 553, 566, 568, 578, 588, 597, 607, 617, 618, 966, 968, 971, 971, 1008, 1014, 1017, 1020, 1027, 1033, 1038, 1040, 1065, 1072, 1076, 1078], "q = (1/2, 1/2, 0)": [64, 64, 70, 70, 75, 75, 83, 83, 96, 96, 120, 120, 139, 139, 141, 141, 150, 150, 158, 158, 170, 170, 179, 179, 195, 195, 203, 203, 217, 217, 228, 228, 238, 238, 260, 260, 281, 281, 296, 296, 301, 301, 321, 321, 343, 343, 363, 363, 371, 371, 388, 388, 395, 395, 405, 405, 433, 433, 459, 459, 490, 490, 522, 522, 539, 539, 546, 546, 549, 549, 555, 555, 566, 566, 591, 591, 595, 595, 620, 620, 967, 967, 972, 972, 1014, 1014, 1019, 1019, 1023, 1023, 1044, 1044, 1061, 1061, 1084, 1084], "q = (1/2, 0, 1/2)": [68, 68, 71, 71, 75, 75, 83, 83, 94, 94, 115, 115, 138, 138, 144, 144, 152, 152, 154, 154, 167, 167, 189, 189, 200, 200, 209, 209, 216, 216, 229, 229, 242, 242, 249, 249, 266, 266, 293, 293, 308, 308, 320, 320, 344, 344, 362, 362, 372, 372, 378, 378, 404, 404, 415, 415, 437, 437, 460, 460, 493, 493, 508, 508, 538, 538, 546, 546, 548, 548, 562, 562, 570, 570, 585, 585, 605, 605, 611, 611, 967, 967, 971, 971, 1009, 1009, 1020, 1020, 1031, 1031, 1050, 1050, 1062, 1062, 1083, 1083], "q = (1/2, 1/2, 1/2)": [69, 69, 70, 70, 79, 79, 82, 82, 93, 93, 129, 129, 131, 131, 148, 148, 149, 149, 161, 161, 172, 172, 174, 174, 196, 196, 211, 211, 221, 221, 221, 221, 239, 239, 246, 246, 264, 264, 292, 292, 318, 318, 325, 325, 344, 344, 362, 362, 371, 371, 376, 376, 411, 411, 416, 416, 431, 431, 458, 458, 494, 494, 509, 509, 540, 540, 542, 542, 553, 553, 555, 555, 574, 574, 582, 582, 607, 607, 610, 610, 969, 969, 970, 970, 1013, 1013, 1014, 1014, 1036, 1036, 1042, 1042, 1067, 1067, 1083, 1083]}, "dispersion_cm-1": {"(ζ, 0, 0)": {"ζ = 0": [0, 0, 0, 50, 67, 75, 77, 87, 88, 103, 104, 114, 132, 137, 137, 137, 140, "…", 1043, 1044, 1070, 1083, 1123], "ζ = 1/4*": [45, 48, 62, 72, 72, 75, 79, 88, 93, 95, 103, 120, 132, 133, 140, "…", 1045, 1053, 1060, 1082, 1105], "ζ = 1/2": [63, 68, 70, 71, 75, 77, 85, 91, 95, 106, 118, 123, 129, 133, 145, "…", 1040, 1065, 1072, 1076, 1078]}, "(0, ζ, 0)": {"ζ = 0": [0, 0, 0, 51, 69, 75, 77, 87, 88, 103, 104, 116, 132, 137, 137, 140, 140, "…", 1043, 1058, 1065, 1123, 1130], "ζ = 1/4*": [19, 24, 43, 47, 62, 78, 79, 86, 87, 98, 105, 112, 133, 134, 137, "…", 1043, 1057, 1063, 1124, 1129], "ζ = 1/2": [35, 35, 46, 46, 77, 77, 82, 82, 87, 87, 106, 106, 135, 135, 135, 135, 143, 143, 148, 148, 164, 164, 180, 180, 197, 197, 203, 203, 210, 210, "…", 1020, 1020, 1024, 1024, 1043, 1043, 1059, 1059, 1127, 1127]}, "(0, 0, ζ)": {"ζ = 0": [0, 0, 0, 50, 67, 75, 77, 87, 88, 103, 104, 114, 137, 137, 137, 140, 140, "…", 1044, 1047, 1070, 1123, 1124], "ζ = 1/4*": [39, 40, 57, 59, 69, 76, 79, 83, 91, 95, 111, 121, 129, 138, 141, "…", 1043, 1056, 1066, 1122, 1125], "ζ = 1/2": [62, 62, 69, 69, 70, 70, 80, 80, 96, 96, 120, 120, 136, 136, 147, 147, 148, 148, 156, 156, 166, 166, 171, 171, 181, 181, 190, 190, 205, 205, "…", 1019, 1019, 1025, 1025, 1036, 1036, 1060, 1060, 1124, 1124]}}, "density_of_states": {"bin_width_cm-1": 100, "percent_of_modes": [10, 18, 14, 13, 11, 14, 4, 0, 0, 4, 12, 1]}, "mean_frequency_cm-1": 435, "mean_frequency_by_element_cm-1": {"Bi": 109, "Mg": 316, "P": 638, "O": 483}, "debye_temperature_of_the_mean_frequency_K": 834, "widest_gap_cm-1": 329, "branch_groups": [{"branches": 80, "range_cm-1": [0, 636], "kinetic_energy_percent": {"O": 61, "Bi": 15, "Mg": 15}}, {"branches": 4, "range_cm-1": [965, 974], "kinetic_energy_percent": {"O": 97}}, {"branches": 12, "range_cm-1": [1002, 1130], "kinetic_energy_percent": {"O": 60, "P": 40}}], "zero_point_energy_meV_per_atom": 80.9, "vibrational_free_energy_meV_per_atom": {"50 K": 81, "100 K": 79, "200 K": 70, "298 K": 54, "600 K": -27, "1000 K": -188}, "vibrational_entropy_J_per_K_mol_atoms": {"50 K": 1.5, "100 K": 5.0, "200 K": 12.3, "298 K": 18.5, "600 K": 32.5, "1000 K": 44.3}, "isochoric_heat_capacity_J_per_K_mol_atoms": {"50 K": 3.0, "100 K": 7.4, "200 K": 13.7, "298 K": 17.4, "600 K": 22.1, "1000 K": 23.8}, "isochoric_specific_heat_at_298_K_J_per_g_K": 0.405, "mean_on_site_force_constant_N_per_m": {"Bi": 223, "Mg": 157, "P": 990, "O": 302}, "rms_displacement_along_one_axis_at_298_K_Å": {"Bi": 0.075, "Mg": 0.078, "P": 0.067, "O": 0.092}, "rms_displacement_along_one_axis_at_0_K_Å": {"Bi": 0.031, "Mg": 0.05, "P": 0.04, "O": 0.058}, "rms_displacement_by_axis_at_298_K_Å": {"Bi": {"a": 0.078, "b": 0.072, "c": 0.077}, "Mg": {"a": 0.075, "b": 0.08, "c": 0.082}, "P": {"a": 0.073, "b": 0.062, "c": 0.067}, "O": {"a": 0.094, "b": 0.089, "c": 0.093}}}, "structure": {"cell": {"a": 5.245, "b": 11.228, "c": 7.515, "beta": 113.67}, "sites": [["Bi", "4e", 0.0754, 0.0977, 0.1897], ["Mg", "4e", 0.4426, 0.084, 0.8141], ["P", "4e", 0.199, 0.6515, 0.9781], ["O", "4e", 0.1185, 0.1711, 0.6142], ["O", "4e", 0.2389, 0.025, 0.9846], ["O", "4e", 0.28, 0.5793, 0.1669], ["O", "4e", 0.2958, 0.5827, 0.838], ["O", "4e", 0.3304, 0.7233, 0.5178]], "relaxed_in": "r²SCAN", "starting_structure": "a guess, made by putting other elements into another crystal's structure, and relaxing or resizing it with learned potentials"}, "ground_state": {"method": "r²SCAN", "program": "dft", "energy_above_hull_meV_per_atom": 0, "magnetic_order": "none"}, "notes_on_the_results": {"notes": ["The zone's boundary is listed only where a wave doubles the cell. The softest mode there has 68% of its kinetic energy on Bi and 19% on O.", "The remaining notes are on the crystal's structure and ground state.", "Without spin–orbit coupling, a wide gap in r²SCAN of an oxide of Bi is typically within about 10% of the measured edge of absorption."]}, "run_times": {"this_property": ["r²SCAN single point, 218 runs: from 18 s (32 atoms, 48 k-points) to 2.1 min (64 atoms, 24 k-points) on 16 vCPUs, summing to 3.7 h.", "r²SCAN DFPT permittivity and Born charges with their ground state (32 atoms, 24 k-points, further k-points of its own for the field's response): 42 s on 16 vCPUs (Intel Xeon).", "phonopy, phonon spectrum and thermal properties from given force constants (32 atoms): 10 s on 4 vCPUs (AMD EPYC).", "phonopy, phonon density of states from given force constants (32 atoms): 4 s on 4 vCPUs (AMD EPYC).", "phonopy, phonon dispersion from given force constants (32 atoms): 1 s on 4 vCPUs (AMD EPYC).", "Together these used 59 vCPU-hours."]}}